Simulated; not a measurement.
{"formula": "Ca3Sn2", "space_group": "P4_32_12", "property": "orbital make-up of the electronic states", "method": {"name": "r²SCAN, with Löwdin's projections of the states", "program": "our DFT code", "known_error": "In our tests on 61 crystals, our DFT code and VASP agreed within 0.05 eV on a centre and 1 point on a share nine times in ten, but another choice of orbitals often changes a share by 10 to 60% of itself, and typically moves a centre by 0.1 eV, or by 0.3 for an early metal's d and 0.7 for a metal's p."}, "notes": ["Our DFT code projects the states on free atoms' orbitals, made orthogonal by Löwdin's method, and our own script averages over energy, so counts and shares are approximate.", "A shell's centre is the mean energy of the middle 80% of its filled states, over all its element's atoms, and its marks are the means around their 10% and 90% points. Its count includes its share of the bonds, so a formally empty shell has one too.", "Energies are from the valence-band top, and states are counted down to −17 eV. A shell may have gaps between its marks, so its centre is a mean and needn't be a level. Weight in a distant band can pull a mark far out, and the centre too.", "The shares of the highest filled and the lowest empty state are means over any states that are degenerate with them. Those within 0.3 eV can differ, since a flatter band nearby can outweigh that state.", "The rest of the states lies in shells that aren't named, such as most elements' outer s, or in no orbital, as between the atoms. Most metals' empty p shells aren't projected on, so their neighbours' counts and shares take in part of that weight.", "The empty d shell of Ca is projected on for the shares, and not for the counts.", "The d shell of Ca is wide enough to take in part of the neighbours' states, so its weight in the filled states can be too high.", "These states are calculated without spin–orbit coupling, which would split Sn 5p."], "caution": "The crystal's structure or ground state is in some doubt; see the notes after the results.", "structure": {"cell": {"a": 6.118, "c": 16.172}, "sites": [["Ca", "4a", 0.1708, 0.1708, 0], ["Ca", "8b", 0.0957, 0.3489, 0.3875], ["Sn", "8b", 0.0978, 0.1861, 0.8009]], "relaxed_in": "r²SCAN", "starting_structure": "a guess, made by putting other elements into another crystal's structure, and relaxing or resizing it with learned potentials"}, "values": {"filled_shells": {"Sn 5s": {"electrons_per_atom": 1.7, "centre_eV": -7.03, "lower_mark_eV": -8.3, "upper_mark_eV": -4.2}, "Sn 5p": {"electrons_per_atom": 4.0, "centre_eV": -1.68, "lower_mark_eV": -3.6, "upper_mark_eV": -0.4}}, "shares_within_0.3_eV_of_the_valence_band_top_percent": {"Sn 5p": 57, "Ca 3d": 36, "Sn 5s": 2, "the rest": 5}, "shares_within_0.3_eV_of_the_conduction_band_bottom_percent": {"Ca 3d": 60, "Sn 5p": 13, "Sn 5s": 3, "the rest": 24}, "shares_of_the_highest_filled_state_percent": {"Sn 5p": 56, "Ca 3d": 38, "Sn 5s": 2, "the rest": 4}, "shares_of_the_lowest_empty_state_percent": {"Ca 3d": 51, "Sn 5s": 11, "Sn 5p": 9, "the rest": 30}}, "ground_state": {"method": "r²SCAN", "program": "our DFT code", "energy_above_hull_meV_per_atom": 30, "magnetic_order": "none"}, "notes_on_the_results": {"notes": ["The remaining notes are on the crystal's structure and ground state.", "In r²SCAN, a gap as narrow as this crystal's is often half the real one, or less."]}, "run_times": {"this_property": ["Our DFT code, r²SCAN single point with density of states, 2 runs (20 atoms, 75 k-points, 324-point k-mesh for the density of states): 51 to 72 s each on 16 vCPUs (AMD EPYC).", "Of these, the runs added for the analysis of the shells (methods run: r²SCAN) used 14 vCPU-minutes.", "Of these, the runs added for the analysis of the band edges (methods run: r²SCAN) used 19 vCPU-minutes.", "A calculation may also rest on runs that weren't added for it."]}}